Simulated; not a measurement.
{"formula": "AuSe2O5", "space_group": "C2/c", "property": "effective masses", "method": {"name": "r²SCAN+rVV10 without spin–orbit coupling or phonons, as the bare bands' conductivity masses, averaged over each edge's carriers at 300 K", "program": "The DFT code and BoltzTraP2 26.3.1", "known_error": "We have no test on magnets, whose masses depend strongly on the functional."}, "notes": ["A carrier's mass is the harmonic mean over directions.", "The distance to the next band is the least at one k-point, among the states within 0.1 eV of the edge.", "Spin–orbit coupling on its heavy atoms can change the masses markedly.", "The moments are held in their order, which a real crystal may have lost at 300 K. Another order, even of nearly the same energy, can halve or double a heavy mass.", "The remaining notes are on the crystal's structure and ground state.", "Without a U, the gap in r²SCAN+rVV10 of a compound with moments on an open d shell can be several times too narrow.", "r²SCAN+rVV10 can choose the wrong magnetic order, or give one to a crystal that really has none."], "caution": "Some of these results are doubtful; see the notes after them.", "values": {"electron_mass_mₑ": 3.0, "electron_masses_by_direction_mₑ": {"at 4° from the normal to the ab plane": 1.6, "at 4° from a": 3.9, "along b": 8.9}, "electron_density_of_states_mass_mₑ": 7.5, "effective_density_of_conduction_states_at_300_K_per_cm3": 5.1e+20, "distance_to_the_next_conduction_band_of_its_spin_eV": 0.0, "hole_mass_mₑ": 2.3, "hole_masses_by_direction_mₑ": {"at 16° from c": 1.5, "at 16° from the normal to the bc plane": 2.8, "along b": 3.6}, "hole_density_of_states_mass_mₑ": 2.3, "effective_density_of_valence_states_at_300_K_per_cm3": 8.5e+19, "distance_to_the_next_valence_band_of_its_spin_eV": 0.02}, "structure": {"cell": {"a": 12.244, "b": 5.807, "c": 7.086, "beta": 108.6}, "sites": [["Au", "4a", 0, 0, 0], ["Se", "8f", 0.1417, 0.4188, 0.326], ["O", "4e", 0, 0.5493, 0.25], ["O", "8f", 0.1324, 0.2423, 0.511], ["O", "8f", 0.1332, 0.2438, 0.1329]], "relaxed_in": "r²SCAN+rVV10", "starting_structure": "a guess, made by putting other elements into another crystal's structure, and relaxing or resizing it with learned potentials"}, "ground_state": {"method": "r²SCAN+rVV10", "program": "dft", "energy_above_hull_meV_per_atom": 56, "magnetic_order": "antiferromagnetic"}, "notes_on_the_results": {"notes": ["The gap of these bands, 0.63 eV, is well under HSE06's, 1.86, so their edges may be other states than the real ones, or have other shapes.", "The magnetic cell is twice as large as the crystal's primitive cell. That folds the bands, so the next band can be the same one, brought from another wavevector."]}, "run_times": {"this_property": ["r²SCAN+rVV10 single point with band energies, 5 runs (32 atoms, 105 k-points, spin-polarised): from 50 s (bands at 39 k-points) to 2.2 min (bands at 320 k-points) on 16 vCPUs (AMD EPYC), summing to 8.4 min.", "BoltzTraP2, band interpolation and Boltzmann transport (32 atoms, 8 bands, 528 irreducible k-points): 4 s on 4 vCPUs (Intel Xeon).", "Together these used 2.3 vCPU-hours."]}}